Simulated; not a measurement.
{"series": "Ideal strengths of baddeleyite ZrO2", "what_changes": "the load", "about": "These values are gathered from the members' own records, and the series may have further members that aren't given here. A pair of members is compared in the methods that have both. The methods disagree on it if two put it in opposite orders, each by more than any stated margin, and it's otherwise too close to tell if one is within that margin. Signs are counted likewise. A percentage is null where the mean size is within the margin. Agreement between methods doesn't show that they're right.", "quantities": [{"quantity": "the peak stress, in GPa", "methods_and_checks": [{"for": ["tension along [0 0 1]", "tension along [0 1 0]", "tension along [1 0 0]"], "about": "The ideal strength is the first peak of the true stress against the engineering strain, along a path that keeps the cell's periodicity and the symmetry that the load leaves. It is an upper bound for a crystal with no defects, and real ones usually fail far below it. Each functional followed its own path in VASP 6.6.1 (a patched build), but any value of HSE06's is an estimate from a single point. On the cases calculated so far, the main method missed its check against published measurements, most of them taken from abstracts or at second hand: the limit in tension should be at least the strength of the best whiskers, nanowires and sheets, and was 2.4 times that at the median of 31 axes. But it was over 10% below in 5, mostly fcc metals along [1 1 0], whose measurements are themselves doubtful. Over all, the order was right in 84% of the pairs whose measurements differ by over 30%."}, {"for": ["shear on (0 1 1) along [1 0 0]", "shear on (1 1 0) along [0 0 -1]", "shear on (1 1 0) along [0 0 1]"], "about": "The ideal strength is the first peak of the true stress against the engineering strain, along a path that keeps the cell's periodicity and the symmetry that the load leaves. It is an upper bound for a crystal with no defects, and real ones usually fail far below it. Each functional followed its own path in VASP 6.6.1 (a patched build), but any value of HSE06's is an estimate from a single point. On the cases calculated so far, the main method missed its check against published measurements, most of them taken from abstracts or at second hand: a crystal's lowest limit in shear differed from the stress at an indenter's first pop-in by 38% (1.9 GPa) at the median of 22 crystals, and was the higher in 12, and the order was right in 83% of the pairs whose measurements differ by over 30%."}], "members": [{"member": "tension along [0 0 1]", "note": "The functionals peak at very different strains, so they may not fail in the same way.", "r2SCAN": 15.7, "PBEsol": 18.2, "RPBE": 8.16, "HSE06": 15.6}, {"member": "tension along [0 1 0]", "note": "The functionals peak at very different strains, so they may not fail in the same way.", "r2SCAN": 25.4, "PBEsol": 25.2, "RPBE": 13.5, "HSE06": 24.2}, {"member": "tension along [1 0 0]", "note": "The functionals peak at very different strains, so they may not fail in the same way.", "r2SCAN": 26.0, "PBEsol": 25.5, "RPBE": 12.0, "HSE06": 26.5}, {"member": "shear on (0 1 1) along [1 0 0]", "note": "The functionals peak at very different strains, so they may not fail in the same way.", "r2SCAN": 11.6, "PBEsol": 12.4, "RPBE": 5.75, "HSE06": 11.6}, {"member": "shear on (1 1 0) along [0 0 -1]", "r2SCAN": 7.2, "PBEsol": 7.23, "RPBE": 3.51, "HSE06": 6.79}, {"member": "shear on (1 1 0) along [0 0 1]", "r2SCAN": 9.63, "PBEsol": 11.4, "RPBE": 5.15, "HSE06": 9.41}], "agreement": {"margin": 0.2, "all methods": {"on_each_member's_sign": {"agree": 6, "disagree": 0}, "on_each_pair's_order": {"agree": 14, "disagree": 1}}, "PBEsol against r2SCAN": {"on_each_member's_sign": {"agree": 6, "disagree": 0}, "on_each_pair's_order": {"agree": 15, "disagree": 0}, "mean_difference": 0.733, "mean_absolute_difference_as_percent_of_the_mean_size": 6.1, "mean_absolute_difference_in_changes_between_members_as_percent_of_their_mean_size": 14.9}, "RPBE against r2SCAN": {"on_each_member's_sign": {"agree": 6, "disagree": 0}, "on_each_pair's_order": {"agree": 14, "disagree": 1}, "mean_difference": -7.91, "mean_absolute_difference_as_percent_of_the_mean_size": 49.7, "mean_absolute_difference_in_changes_between_members_as_percent_of_their_mean_size": 51.9}, "HSE06 against r2SCAN": {"on_each_member's_sign": {"agree": 6, "disagree": 0}, "on_each_pair's_order": {"agree": 15, "disagree": 0}, "mean_difference": -0.238, "mean_absolute_difference_as_percent_of_the_mean_size": 2.5, "mean_absolute_difference_in_changes_between_members_as_percent_of_their_mean_size": 6.8}}}, {"quantity": "the strain at the peak, in per cent", "methods_and_checks": [{"for": ["tension along [0 0 1]", "tension along [0 1 0]", "tension along [1 0 0]"], "about": "The ideal strength is the first peak of the true stress against the engineering strain, along a path that keeps the cell's periodicity and the symmetry that the load leaves. It is an upper bound for a crystal with no defects, and real ones usually fail far below it. Each functional followed its own path in VASP 6.6.1 (a patched build), but any value of HSE06's is an estimate from a single point. On the cases calculated so far, the main method missed its check against published measurements, most of them taken from abstracts or at second hand: the limit in tension should be at least the strength of the best whiskers, nanowires and sheets, and was 2.4 times that at the median of 31 axes. But it was over 10% below in 5, mostly fcc metals along [1 1 0], whose measurements are themselves doubtful. Over all, the order was right in 84% of the pairs whose measurements differ by over 30%."}, {"for": ["shear on (0 1 1) along [1 0 0]", "shear on (1 1 0) along [0 0 -1]", "shear on (1 1 0) along [0 0 1]"], "about": "The ideal strength is the first peak of the true stress against the engineering strain, along a path that keeps the cell's periodicity and the symmetry that the load leaves. It is an upper bound for a crystal with no defects, and real ones usually fail far below it. Each functional followed its own path in VASP 6.6.1 (a patched build), but any value of HSE06's is an estimate from a single point. On the cases calculated so far, the main method missed its check against published measurements, most of them taken from abstracts or at second hand: a crystal's lowest limit in shear differed from the stress at an indenter's first pop-in by 38% (1.9 GPa) at the median of 22 crystals, and was the higher in 12, and the order was right in 83% of the pairs whose measurements differ by over 30%."}], "members": [{"member": "tension along [0 0 1]", "note": "The functionals peak at very different strains, so they may not fail in the same way.", "r2SCAN": 8.1, "PBEsol": 9.4, "RPBE": 4.7}, {"member": "tension along [0 1 0]", "note": "The functionals peak at very different strains, so they may not fail in the same way.", "r2SCAN": 11.2, "PBEsol": 11.2, "RPBE": 6.9}, {"member": "tension along [1 0 0]", "note": "The functionals peak at very different strains, so they may not fail in the same way.", "r2SCAN": 12.2, "PBEsol": 12.5, "RPBE": 6.2}, {"member": "shear on (0 1 1) along [1 0 0]", "note": "The functionals peak at very different strains, so they may not fail in the same way.", "r2SCAN": 14.0, "PBEsol": 15.8, "RPBE": 9.3}, {"member": "shear on (1 1 0) along [0 0 -1]", "r2SCAN": 11.0, "PBEsol": 11.2, "RPBE": 7.0}, {"member": "shear on (1 1 0) along [0 0 1]", "r2SCAN": 13.1, "PBEsol": 16.6, "RPBE": 11.0}], "agreement": {"margin": 2.0, "all methods": {"on_each_member's_sign": {"agree": 6, "disagree": 0}, "on_each_pair's_order": {"agree": 5, "disagree": 0, "too_close_to_tell": 10}}, "PBEsol against r2SCAN": {"on_each_member's_sign": {"agree": 6, "disagree": 0}, "on_each_pair's_order": {"agree": 6, "disagree": 0, "too_close_to_tell": 9}, "mean_difference": 1.18, "mean_absolute_difference_as_percent_of_the_mean_size": 10.2, "mean_absolute_difference_in_changes_between_members_as_percent_of_their_mean_size": 63.3}, "RPBE against r2SCAN": {"on_each_member's_sign": {"agree": 6, "disagree": 0}, "on_each_pair's_order": {"agree": 7, "disagree": 0, "too_close_to_tell": 8}, "mean_difference": -4.08, "mean_absolute_difference_as_percent_of_the_mean_size": 35.2, "mean_absolute_difference_in_changes_between_members_as_percent_of_their_mean_size": 64.4}}}]}